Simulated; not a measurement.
{"formula": "HfCuIn", "space_group": "Cmcm", "property": "orbital make-up of the electronic states", "method": {"name": "r²SCAN, with Löwdin's projections of the states", "program": "our DFT code", "known_error": "In our tests on 61 crystals, our DFT code and VASP agreed within 0.05 eV on a centre and 1 point on a share nine times in ten, but another choice of orbitals often changes a share by 10 to 60% of itself, and typically moves a centre by 0.1 eV, or by 0.3 for an early metal's d and 0.7 for a metal's p."}, "notes": ["Our DFT code projects the states on free atoms' orbitals, made orthogonal by Löwdin's method, and our own script averages over energy, so counts and shares are approximate.", "A shell's centre is the mean energy of the middle 80% of its filled states, over all its element's atoms, and its marks are the means around their 10% and 90% points. Its count includes its share of the bonds, so a formally empty shell has one too.", "Energies are from the Fermi level, and states are counted down to −12 eV, or −17 for Hf 5d, In 5s and In 5p. A shell may have gaps between its marks, so its centre is a mean and needn't be a level. Weight in a distant band can pull a mark far out, and the centre too.", "Densities of states are of both spins, and are converged to about 5%, except beside narrow peaks and in dips. Those at the Fermi level are averaged over about 0.1 eV, so beside a steep edge they take in its tail.", "The rest of the states lies in shells that aren't named, such as most elements' outer s, or in no orbital, as between the atoms. Most metals' empty p shells aren't projected on, so their neighbours' counts and shares take in part of that weight.", "These states are calculated without spin–orbit coupling, which would split Hf 5d and In 5p."], "values": {"filled_shells": {"Hf 5d": {"electrons_per_atom": 3.2, "centre_eV": -2.35, "lower_mark_eV": -5.8, "upper_mark_eV": -0.4}, "Cu 3d": {"electrons_per_atom": 9.7, "centre_eV": -3.84, "lower_mark_eV": -4.5, "upper_mark_eV": -2.9}, "In 5s": {"electrons_per_atom": 1.1, "centre_eV": -6.75, "lower_mark_eV": -9.0, "upper_mark_eV": -2.8}, "In 5p": {"electrons_per_atom": 2.5, "centre_eV": -3.45, "lower_mark_eV": -7.0, "upper_mark_eV": -1.1}}, "states_at_the_fermi_level_per_eV_per_atom": 0.42, "mean_states_per_eV_per_atom_in_ranges_from_the_fermi_level": {"−1.5 to 0 eV": 0.46, "−0.3 to 0 eV": 0.37, "0 to 0.3 eV": 0.48, "0 to 1.5 eV": 0.46}, "shares_at_the_fermi_level_percent": {"Hf 5d": 68, "In 5p": 13, "Cu 3d": 6, "In 5s": 1, "the rest": 12}, "states_at_the_fermi_level_per_eV_per_atom_of_its_element": {"Hf 5d": 0.86, "Cu 3d": 0.072, "In 5s": 0.017, "In 5p": 0.17}}, "structure": {"cell": {"a": 4.377, "b": 11.19, "c": 4.375}, "sites": [["Hf", "4c", 0, 0.1024, 0.25], ["Cu", "4c", 0, 0.7507, 0.25], ["In", "4c", 0, 0.3995, 0.25]], "relaxed_in": "r²SCAN", "starting_structure": "a guess, made by putting other elements into a known structure and scaling its cell"}, "ground_state": {"method": "r²SCAN", "program": "our DFT code", "energy_above_hull_meV_per_atom": 58, "magnetic_order": "none"}, "notes_on_the_results": {"notes": ["Within 1.5 eV of the Fermi level the density of states, per eV and atom and averaged over about 0.1 eV, is highest (0.71) at the lower end of that range. Within 1.5 eV of the Fermi level it is lowest (0.33) at −0.30 eV."]}, "run_times": {"this_property": ["Our DFT code, r²SCAN single point with density of states (6 atoms, 648 k-points, 3,840-point k-mesh for the density of states): 42 s on 16 vCPUs (Intel Xeon)."]}}